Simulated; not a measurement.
{"material": "P6₃/mcm Ti₅Si₃(10-10) on F-43m CdTe(110)", "family": "metals on semiconductors and insulators", "design": {"substrate": "CdTe", "film": "Ti5Si3", "fit": 1}, "method": "One abrupt interface between two stoichiometric slabs in vacuum, at 0 K, with the film strained to the substrate. Each crystal was relaxed beforehand in r²SCAN+rVV10 in VASP. The learned potential PET-MAD ranked its faces and endings, and with D3 chose the arrangement, and but for a ferromagnet set the film's thinning and inner displacements and each slab's far face, which DFT holds as they are. r²SCAN+rVV10 in our DFT code (PAW, 480 eV, dipole correction) relaxed up to 6 Å on each side of the interface, and the same atoms of each slab alone, for up to three pairs of endings. The values are those of the pair with the highest work of separation less what its two cuts cost in the potential. Band edges are those of the unstrained bulk crystals in HSE06, plus any spin–orbit shift from r²SCAN in VASP, lined up by the atoms' potentials in each slab's middle, and followed to the interface along any field there.", "check_against_measurements": {"summary": "The barriers were compared with published measurements on 249 pairs, whatever face was measured and with a pair's two barriers related by its measured gap, and were 0.45 eV off for electrons and 0.53 for holes (root mean square), with the largest misses on wide gaps. Their differences between two substrates under one metal beat predicting none, though for electrons only narrowly without the gaps of over 5 eV, but those between two metals on one substrate didn't: they were 0.44 eV off against 0.38, though 70% of those measured at 0.2 eV or more had the right sign. The works were compared with those of 62 pairs, mostly from liquid drops on ceramics or glass and then raised by 28% (the median by which the solid metals' calculated surface energies exceed their liquids' measured surface tensions), and were 0.76 J/m² too high on average, most of all on nitrides, SiC and diamond, and their differences were worse than predicting none (1.04 against 0.54 J/m²). The dipole is unchecked. Where two metals' barriers were calculated to differ by 0.65 eV or more, the measured difference was typically a third of that, so a ranking of metals is the calculation's, and may not hold in real contacts. The 25 electron barriers that were calculated at 0.6 eV or less, with 1.5 eV or more for holes, were 0.5 eV too low on average. About a fifth of the library was added after this comparison: most of its magnets, ordered alloys and semimetals, every crystal of over 24 atoms, and those with Pr, Nd or a noble gas. Eleven electron barriers with those metals, seven of them Cr's, were then 0.77 eV off, or 0.43 without Cr on BN, which was 2.2 eV too low. Three more were stopped unfinished.", "properties": {"electron barrier": {"bar": "missed, with an error in a change of substrate of 0.63 eV, against a bar of 0.40 and 1.31 for predicting no change", "least_change_taken_as_resolved": "0.65 eV"}, "hole barrier": {"bar": "missed, with an error in a change of substrate of 0.80 eV, against a bar of 0.40 and 1.71 for predicting no change", "least_change_taken_as_resolved": "0.8 eV"}}, "failed": {"a barrier's change between two metals on one substrate": "an error of 0.44 eV, against a bar of 0.40 and 0.38 for predicting no change", "work of separation": "an error in a change of 1.04 J/m², against a bar of 0.45 and 0.54 for predicting no change"}}, "known_limit": "Against measurements of liquid metals on crystals with a gap, this method's works of separation did worse than predicting no change. They are those of ideal, clean faces, and can be many times the measured ones, above all on diamond, SiC and nitrides. Where a line on other endings gives only their values, their warnings weren't printed. Such an ending may have a field, charge in its bands, next to no gap or rearranged atoms, as about half of those in a test of junctions did. Our DFT code often warns that a k-mesh, which is shifted off Γ, lacks the crystal's symmetry. For 107 bulk crystals with that warning, the HSE06 gaps were within 0.1 eV of VASP's. Its effect on the slabs is untested.", "warnings": ["Nothing tests whether the two crystals would react, or whether this interface could be grown. Other faces, endings or oxygen contents can give very different values."], "caution": "Some of these results are doubtful; see the notes after them.", "substrate": {"formula": "CdTe", "space_group": "F-43m", "lattice_lengths_A": [6.527, 6.527, 6.527], "face": "(110)", "cells_in_the_ending": 1, "outer_planes_before_relaxing": "CdTe, CdTe at 2.3 Å", "hse06_gap_eV": 1.29, "spin_orbit_coupling_included": true, "bare_ionisation_energy_eV": 5.45, "bare_electron_affinity_eV": 4.16}, "film": {"formula": "Ti5Si3", "space_group": "P6_3/mcm", "lattice_lengths_A": [7.44, 7.44, 5.104], "face": "(10-10)", "cells_in_the_ending": 1, "outer_planes_before_relaxing": "Ti₂, Ti₂ at 0.5 Å, Si₂ at 0.9 Å, Si₂ at 2.3 Å", "bare_work_function_eV": 3.75}, "fit": "3 cells of Ti₅Si₃(10-10) on 4 of CdTe(110), with [1-213] along [1-10], in 120.5 Å² and 176 atoms; the film is strained by +4.4% and +1.3% in the plane and −1.3% along its normal", "values": {"electron_barrier_eV": 0.17, "hole_barrier_eV": 1.12, "work_of_separation_J_per_m2": 1.7, "shortest_distance_across_A": 2.7, "interface_dipole_eV": -0.58}, "standard_errors": {"electron_barrier_eV": 0.2, "hole_barrier_eV": 0.2}, "definitions": {"electron_barrier_eV": "The substrate's conduction edge less the Fermi level.", "hole_barrier_eV": "The Fermi level less the substrate's valence edge.", "work_of_separation_J_per_m2": "The energy to part the interface into two relaxed slabs, with the film still strained.", "shortest_distance_across_A": "The shortest distance between an atom of the substrate and one of the film.", "interface_dipole_eV": "How far joining raises the film's levels against the substrate's, from where a common vacuum level puts them.", "standard_errors": "Rough allowances for tied endings, a field in a slab or charge in r²SCAN's bands. They aren't statistical, and leave out the method's own error."}, "search": ["the learned potential PET-MAD, with D3's dispersion, relaxed 30 placings of 3 pairs of endings, and has a work of separation of 1.72 J/m² for this one", "CdTe ends, before relaxing and in one cell of its face, in CdTe, CdTe at 2.3 Å", "Ti₅Si₃ ends, before relaxing and in one cell of its face, in Ti₂, Ti₂ at 0.5 Å, Si₂ at 0.9 Å, Si₂ at 2.3 Å"], "other_endings": ["in the same DFT with Ti₅Si₃ ending in Ti₂Si₂, Ti₂ at 1.6 Å, Ti₂ at 2.1 Å, Si₂ at 2.5 Å, which ranks 0.44 J/m² behind: electron barrier 0.47 eV, hole barrier 0.82 eV, dipole −0.63 eV and work of separation 1.26 J/m²", "in the same DFT with Ti₅Si₃ ending in Si₂, Ti₂ at 0.4 Å, Ti₂ at 0.9 Å, Ti₂Si₂ at 2.5 Å, which ranks 0.50 J/m² behind: electron barrier −0.12 eV, hole barrier 1.41 eV, dipole +0.66 eV and work of separation 1.28 J/m²"], "bonding": "shortest distance across 2.70 Å (Ti–Te, the film's atom first); contacts within 1.17 times their covalent radii and 0.7 Å of both atoms' shortest: Ti–Te 8.3 per nm² at 2.70–3.14 Å, Ti–Cd 8.3 per nm² at 2.75–3.13 Å", "structure": {"cell_A": [[9.23, 0.0, 0.0], [0.0, 13.054, 0.0], [0.0, 0.0, 48.0]], "symbols": "Cd Te Cd Te Cd Te Cd Te Cd Te Cd Te Cd Te Cd Te Cd Te Cd Te Cd Te Cd Te Cd Te Cd Te Cd Te Cd Te Cd Te Cd Te Cd Te Cd Te Cd Te Cd Te Cd Te Cd Te Cd Te Cd Te Cd Te Cd Te Cd Te Cd Te Cd Te Cd Te Cd Te Cd Te Cd Te Cd Te Cd Te Cd Te Cd Te Cd Te Ti Ti Si Si Ti Ti Ti Ti Si Si Si Si Ti Ti Ti Ti Ti Ti Si Si Ti Ti Ti Ti Si Si Si Si Ti Ti Ti Ti Ti Ti Si Si Ti Ti Ti Ti Si Si Si Si Ti Ti Ti Ti Ti Ti Si Si Ti Ti Ti Ti Si Si Si Si Ti Ti Ti Ti Ti Ti Si Si Ti Ti Ti Ti Si Si Si Si Ti Ti Ti Ti Ti Ti Si Si Ti Ti Ti Ti Si Si Si Si Ti Ti Ti Ti", "substrate_atoms": 80, "positions_from_the_learned_potential_A": [[2.3, 3.73, 7.73], [9.23, 5.04, 6.93], [9.23, 12.99, 9.35], [2.3, 1.58, 9.48], [2.31, 3.26, 11.74], [0.0, 4.9, 11.74], [0.0, 6.53, 14.04], [2.31, 1.63, 14.04], [2.31, 3.26, 16.35], [0.0, 4.9, 16.35], [0.0, 0.0, 18.66], [2.31, 1.63, 18.66], [2.31, 3.26, 20.97], [0.0, 4.9, 20.97], [0.0, 0.0, 23.28], [2.31, 1.63, 23.28], [2.27, 3.29, 25.54], [0.04, 5.01, 25.66], [9.18, 12.16, 27.82], [2.07, 1.4, 27.72], [2.3, 10.26, 7.73], [9.23, 11.57, 6.93], [9.23, 6.46, 9.35], [2.3, 8.11, 9.48], [2.31, 9.79, 11.74], [0.0, 11.42, 11.74], [0.0, 13.05, 14.04], [2.31, 8.16, 14.04], [2.31, 9.79, 16.35], [0.0, 11.42, 16.35], [0.0, 6.53, 18.66], [2.31, 8.16, 18.66], [2.31, 9.79, 20.97], [0.0, 11.42, 20.97], [0.0, 6.53, 23.28], [2.31, 8.16, 23.28], [2.31, 9.94, 25.42], [9.02, 11.19, 25.29], [1.0, 5.99, 28.14], [1.88, 9.23, 28.22], [6.92, 3.73, 7.73], [4.61, 5.04, 6.93], [4.61, 12.99, 9.35], [6.92, 1.58, 9.48], [6.92, 3.26, 11.74], [4.62, 4.9, 11.74], [4.62, 6.53, 14.04], [6.92, 1.63, 14.04], [6.92, 3.26, 16.35], [4.62, 4.9, 16.35], [4.62, 0.0, 18.66], [6.92, 1.63, 18.66], [6.92, 3.26, 20.97], [4.62, 4.9, 20.97], [4.62, 0.0, 23.28], [6.92, 1.63, 23.28], [6.99, 3.32, 25.59], [4.61, 4.86, 25.6], [4.75, 13.05, 28.14], [7.5, 1.87, 28.14], [6.92, 10.26, 7.73], [4.61, 11.57, 6.93], [4.61, 6.46, 9.35], [6.92, 8.11, 9.48], [6.92, 9.79, 11.74], [4.62, 11.42, 11.74], [4.62, 13.05, 14.04], [6.92, 8.16, 14.04], [6.92, 9.79, 16.35], [4.62, 11.42, 16.35], [4.62, 6.53, 18.66], [6.92, 8.16, 18.66], [6.92, 9.79, 20.97], [4.62, 11.42, 20.97], [4.62, 6.53, 23.28], [6.92, 8.16, 23.28], [6.64, 9.67, 25.59], [4.6, 11.56, 25.7], [4.18, 6.42, 28.02], [6.73, 7.9, 27.84], [5.71, 3.21, 41.02], [6.87, 12.19, 41.02], [7.79, 1.74, 41.07], [4.78, 0.61, 41.07], [0.14, 0.63, 39.49], [3.21, 1.71, 39.49], [4.75, 12.05, 38.96], [6.29, 1.17, 38.96], [7.39, 11.81, 38.61], [5.18, 3.58, 38.61], [8.27, 1.4, 37.23], [4.3, 0.94, 37.23], [7.83, 9.87, 36.87], [0.13, 12.05, 36.87], [6.28, 12.61, 36.34], [6.3, 2.79, 36.34], [8.62, 1.14, 34.74], [3.93, 1.2, 34.78], [4.65, 3.95, 34.75], [7.92, 11.44, 34.75], [6.28, 2.78, 33.17], [6.27, 12.6, 33.2], [1.67, 1.16, 32.62], [3.19, 3.35, 32.61], [4.32, 0.96, 32.34], [8.25, 1.4, 32.24], [5.18, 3.61, 30.8], [7.4, 11.86, 30.81], [4.76, 12.02, 30.79], [6.21, 1.18, 30.52], [3.23, 1.67, 30.13], [0.19, 0.72, 30.01], [8.78, 7.57, 41.02], [0.71, 3.49, 41.02], [1.64, 6.1, 41.07], [7.86, 4.96, 41.07], [3.21, 4.98, 39.49], [6.28, 6.06, 39.49], [7.82, 3.35, 38.96], [0.13, 5.52, 38.96], [1.23, 3.11, 38.61], [8.26, 7.93, 38.61], [2.12, 5.75, 37.23], [7.38, 5.29, 37.23], [1.67, 1.17, 36.87], [3.21, 3.35, 36.87], [0.12, 3.9, 36.34], [0.14, 7.14, 36.34], [2.5, 5.49, 34.78], [7.0, 5.54, 34.76], [7.73, 8.32, 34.76], [1.76, 2.73, 34.75], [0.15, 7.13, 33.24], [0.09, 3.89, 33.22], [4.74, 5.52, 32.62], [6.34, 7.67, 32.62], [7.33, 5.23, 32.3], [2.12, 5.79, 32.35], [8.34, 7.96, 30.91], [1.18, 3.11, 30.87], [7.8, 3.36, 30.52], [0.12, 5.52, 30.78], [6.37, 6.1, 30.07], [3.09, 4.97, 30.16], [2.63, 11.92, 41.02], [3.79, 7.84, 41.02], [4.72, 10.45, 41.07], [1.7, 9.31, 41.07], [6.29, 9.33, 39.49], [0.13, 10.41, 39.49], [1.67, 7.7, 38.96], [3.21, 9.87, 38.96], [4.31, 7.46, 38.61], [2.11, 12.28, 38.61], [5.2, 10.1, 37.23], [1.23, 9.64, 37.23], [4.75, 5.52, 36.87], [6.29, 7.7, 36.87], [3.2, 8.26, 36.34], [3.22, 11.49, 36.34], [5.57, 9.84, 34.78], [0.87, 9.9, 34.75], [1.57, 12.66, 34.75], [4.85, 7.09, 34.76], [3.22, 11.47, 33.22], [3.18, 8.24, 33.22], [7.81, 9.91, 32.62], [0.14, 12.05, 32.62], [1.22, 9.59, 32.27], [5.15, 10.02, 32.33], [2.13, 12.26, 30.86], [4.35, 7.52, 30.91], [1.72, 7.63, 30.5], [3.22, 9.87, 30.59], [0.18, 10.41, 30.1], [6.29, 9.39, 30.12]], "relaxed_positions_A": [[2.3, 3.73, 7.73], [9.23, 5.04, 6.93], [9.23, 12.99, 9.35], [2.3, 1.58, 9.48], [2.31, 3.26, 11.74], [0.0, 4.9, 11.74], [0.0, 6.53, 14.04], [2.31, 1.63, 14.04], [2.31, 3.26, 16.35], [0.0, 4.9, 16.35], [0.0, 0.0, 18.66], [2.31, 1.63, 18.66], [2.31, 3.26, 20.97], [0.0, 4.9, 20.97], [0.0, 0.0, 23.28], [2.31, 1.63, 23.28], [2.28, 3.29, 25.55], [0.05, 4.99, 25.64], [9.27, 12.17, 27.8], [2.16, 1.4, 27.7], [2.3, 10.26, 7.73], [9.23, 11.57, 6.93], [9.23, 6.46, 9.35], [2.3, 8.11, 9.48], [2.31, 9.79, 11.74], [0.0, 11.42, 11.74], [0.0, 13.05, 14.04], [2.31, 8.16, 14.04], [2.31, 9.79, 16.35], [0.0, 11.42, 16.35], [0.0, 6.53, 18.66], [2.31, 8.16, 18.66], [2.31, 9.79, 20.97], [0.0, 11.42, 20.97], [0.0, 6.53, 23.28], [2.31, 8.16, 23.28], [2.31, 9.95, 25.44], [9.01, 11.17, 25.27], [0.9, 5.9, 28.19], [1.84, 9.22, 28.22], [6.92, 3.73, 7.73], [4.61, 5.04, 6.93], [4.61, 12.99, 9.35], [6.92, 1.58, 9.48], [6.92, 3.26, 11.74], [4.62, 4.9, 11.74], [4.62, 6.53, 14.04], [6.92, 1.63, 14.04], [6.92, 3.26, 16.35], [4.62, 4.9, 16.35], [4.62, 0.0, 18.66], [6.92, 1.63, 18.66], [6.92, 3.26, 20.97], [4.62, 4.9, 20.97], [4.62, 0.0, 23.28], [6.92, 1.63, 23.28], [7.0, 3.27, 25.63], [4.63, 4.84, 25.55], [4.71, 12.91, 28.22], [7.54, 1.83, 28.15], [6.92, 10.26, 7.73], [4.61, 11.57, 6.93], [4.61, 6.46, 9.35], [6.92, 8.11, 9.48], [6.92, 9.79, 11.74], [4.62, 11.42, 11.74], [4.62, 13.05, 14.04], [6.92, 8.16, 14.04], [6.92, 9.79, 16.35], [4.62, 11.42, 16.35], [4.62, 6.53, 18.66], [6.92, 8.16, 18.66], [6.92, 9.79, 20.97], [4.62, 11.42, 20.97], [4.62, 6.53, 23.28], [6.92, 8.16, 23.28], [6.61, 9.66, 25.6], [4.58, 11.57, 25.68], [4.17, 6.37, 28.0], [6.71, 7.92, 27.83], [5.71, 3.23, 41.08], [6.87, 12.2, 41.08], [7.8, 1.76, 41.13], [4.78, 0.62, 41.13], [0.14, 0.64, 39.55], [3.21, 1.72, 39.55], [4.75, 12.06, 39.02], [6.29, 1.18, 39.02], [7.39, 11.83, 38.67], [5.19, 3.59, 38.67], [8.28, 1.41, 37.29], [4.31, 0.95, 37.29], [7.83, 9.88, 36.93], [0.14, 12.06, 36.92], [6.28, 12.62, 36.39], [6.3, 2.8, 36.4], [8.65, 1.15, 34.78], [3.93, 1.23, 34.81], [4.66, 3.95, 34.79], [7.93, 11.47, 34.79], [6.26, 2.77, 33.2], [6.29, 12.61, 33.22], [1.67, 1.17, 32.64], [3.19, 3.37, 32.63], [4.32, 0.96, 32.37], [8.25, 1.42, 32.27], [5.2, 3.64, 30.84], [7.43, 11.9, 30.8], [4.81, 11.99, 30.85], [6.22, 1.2, 30.52], [3.24, 1.7, 30.16], [0.19, 0.7, 30.04], [8.79, 7.58, 41.08], [0.72, 3.5, 41.08], [1.64, 6.11, 41.13], [7.86, 4.97, 41.13], [3.22, 4.99, 39.55], [6.29, 6.08, 39.55], [7.83, 3.36, 39.02], [0.14, 5.53, 39.02], [1.24, 3.12, 38.67], [8.26, 7.94, 38.67], [2.12, 5.77, 37.29], [7.38, 5.3, 37.29], [1.68, 1.18, 36.93], [3.21, 3.36, 36.92], [0.13, 3.92, 36.39], [0.15, 7.15, 36.4], [2.51, 5.49, 34.83], [7.0, 5.56, 34.8], [7.74, 8.33, 34.8], [1.76, 2.75, 34.79], [0.14, 7.14, 33.27], [0.1, 3.9, 33.24], [4.73, 5.54, 32.65], [6.38, 7.66, 32.64], [7.29, 5.18, 32.33], [2.11, 5.8, 32.4], [8.38, 8.01, 30.93], [1.17, 3.13, 30.9], [7.82, 3.36, 30.47], [0.09, 5.55, 30.84], [6.34, 6.13, 30.09], [3.1, 5.01, 30.21], [2.63, 11.93, 41.08], [3.8, 7.85, 41.08], [4.72, 10.46, 41.13], [1.71, 9.32, 41.13], [6.29, 9.34, 39.55], [0.13, 10.43, 39.55], [1.67, 7.71, 39.02], [3.21, 9.89, 39.02], [4.31, 7.48, 38.67], [2.11, 12.3, 38.67], [5.2, 10.12, 37.29], [1.23, 9.66, 37.29], [4.75, 5.53, 36.93], [6.29, 7.71, 36.92], [3.2, 8.27, 36.39], [3.22, 11.5, 36.4], [5.58, 9.85, 34.82], [0.85, 9.92, 34.8], [1.58, 12.66, 34.79], [4.86, 7.11, 34.8], [3.21, 11.47, 33.24], [3.18, 8.24, 33.27], [7.78, 9.94, 32.64], [0.15, 12.05, 32.63], [1.2, 9.56, 32.3], [5.11, 9.96, 32.36], [2.15, 12.27, 30.86], [4.34, 7.54, 30.96], [1.73, 7.62, 30.49], [3.21, 9.88, 30.56], [0.23, 10.49, 30.11], [6.27, 9.37, 30.14]], "largest_force_eV_per_A": 0.034}, "notes_on_the_results": {"warnings": ["The Fermi level has reached r²SCAN's own conduction band, whose carriers hold it back, so the barriers are less sure. The edges are read just behind the relaxed atoms.", "The interface has rearranged, moving an atom of Te in CdTe by 1.2 Å. The work includes that, and another search could end elsewhere."]}, "run_times": ["structure search with the learned potential PET-MAD and D3 (176 atoms): 337 s on 16 vCPUs (AMD EPYC).", "r²SCAN+rVV10 potentials and edges of a bulk crystal in our DFT code (2 atoms): 4 s on 16 vCPUs (AMD EPYC).", "HSE06 band edges of a bulk crystal in our DFT code (2 atoms): 9 s on 16 vCPUs (AMD EPYC).", "r²SCAN+rVV10 relaxation of a slab in our DFT code, 7 runs (80 to 176 atoms): 39 to 1,924 s each on 16 vCPUs (AMD EPYC, Intel Xeon).", "r²SCAN+rVV10 single point of a slab in our DFT code, 3 runs (176 atoms): 233 to 440 s each on 60 vCPUs (AMD EPYC, Intel Xeon).", "r²SCAN+rVV10 single point of a slab in our DFT code, 4 runs (80 to 96 atoms): 49 to 898 s each on 16 vCPUs (AMD EPYC, Intel Xeon)."]}